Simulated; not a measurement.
{"title": "O dissolved in RuAl, between its sites and at its vacancies", "series": ["Light impurities in RuAl, at Al vacancies", "Light impurities in RuAl, at Ru vacancies", "Light impurities in RuAl, between the sites", "O in intermetallic compounds, at vacancies", "O in intermetallic compounds, between the sites"], "method": "Plane-wave PAW DFT in VASP 6.6.1, in a neutral periodic cell of the ideal crystal, of fixed size, with no spin–orbit coupling. The supercells have no spin, though PBEsol tested the guest's main structures for a moment. The learned potentials PET-MAD-S 1.6 and PET-OMat-S 1.0 proposed structures and shaped the optimiser's steps, and give none of the values. r²SCAN relaxed them with quicker settings: a coarse 2×2×2 k-mesh, a smearing of 0.2 eV, a cutoff of 400 eV, and softer PAW datasets, some with fewer semicore shells. Those also gave the guest's force constants, by central differences with the host held still. Its final energies are single points at 500 eV, with the recommended or harder datasets, on a 5×5×5 mesh in the coarse mesh's density (Harris's energy), extrapolated from a smearing of 0.1 eV to none. For those each structure was given any symmetry that it had within 0.1 Å, and stretched to those datasets' lattice, which was relaxed at 800 eV. r²SCAN+rVV10, PBEsol and RPBE gave single points at those structures on the coarse mesh, stretched to each one's own lattice (for r²SCAN+rVV10 only to first order, by the pressure), and take r²SCAN's correction for the mesh and its force constants. Each relaxed its own gases and elements.", "search": "Each potential relaxed the guest from starts all over the crystal and within 2.8 Å of each vacancy, and shook the lowest forms. Forms with a neighbour of another element in the vacancy, and the guest at that neighbour's site, were also sought. r²SCAN screened the unlike low ones by single points, and relaxed the likeliest. A lower form can be missed, and the guest meets no other defect or guest. Twenty random cases were searched again, harder and from another seed but with the same potentials. They gave no lower interstitial, and one trap that was 0.04 eV lower. ", "definitions": "A solution energy is that of putting one guest atom in the crystal, in the lowest form found, and is positive where that costs energy. It's static unless it has the zero-point energies, of the guest and the gas alone. At a vacancy the guest may take the empty site or lie beside it, and the removed atom joins its own pure element (face-centred cubic Al; hexagonal close-packed Ru), so those energies are lower in a crystal that is poor in that element, and the sites are not for one equilibrium. A binding energy is that gained when an interstitial guest meets a vacancy that is already there. A solubility is the guests per host atom in equilibrium with 1 bar of each named gas, for an ideal gas and guests that don't meet. Above about −2 it only says how far the guest's activity must fall for the solution to be dilute, and any compound that the guest forms with the host would cap it. Values at a temperature count the guest's own harmonic vibrations and its equivalent places, but not the host's vibrations, expansion, melting or changes of phase, which can be worth a decade or two. A relaxation volume is the defect's swelling of the crystal at a fixed shape: the rise in the cell's pressure times its volume, over the bulk modulus for an even scaling of the perfect crystal. A free crystal's can differ much where the crystal is anisotropic or its atoms shift under pressure, and a small one even in sign. The strain energy is roughly what the even swelling would release, and hasn't been taken off.", "known_errors": "We found no sound measurement for this sort of guest and host, so these values are unchecked. In tests, a still finer mesh moved solution and binding energies by up to 0.07 eV (6%) in eight cases, harder datasets at 600 eV by up to 0.04 eV (1%) in six, and a self-consistent density moved five solution energies by up to 0.03 eV (1%). Seventeen metals' vacancies were within 3% of a second program's. The fine mesh's own correction can be 0.6 eV (20 to 60%), so the other methods, which borrow it, aren't wholly independent. The cell's size wasn't tested. Relaxation volumes come from the coarse mesh, and were up to 12% off for five interstitials, and probably about 20% for copper's vacancy, though one doubtful test gave 50%.", "host": {"name": "RuAl", "structure": "CsCl type", "space_group": "Pm-3m (221)", "r²SCAN lattice constants, Å": [2.983, 2.983, 2.983], "r²SCAN bulk modulus, under a uniform stretch with no relaxation, GPa": 222, "supercell": "108 sites, about 13 Å or more from their images", "formation energy, eV per atom": {"r²SCAN": -0.72, "r²SCAN+rVV10": -0.71, "PBEsol": -0.63, "RPBE": -0.64}, "r²SCAN mean Bader charges, e": {"Ru": -2.05, "Al": 2.05}}, "forms": {"as an interstitial": {"solution energy, eV": {"from O₂ gas": {"static": {"r²SCAN": -0.99, "r²SCAN+rVV10": -1.09, "PBEsol": -0.78, "RPBE": -0.28}, "with zero-point energies": {"r²SCAN": -0.95, "PBEsol": -0.74, "RPBE": -0.23}}, "from H₂O, leaving H₂": {"static": {"r²SCAN": 1.5, "r²SCAN+rVV10": 1.4, "PBEsol": 1.86, "RPBE": 2.09}, "with zero-point energies": {"r²SCAN": 1.28, "r²SCAN+rVV10": 1.19, "PBEsol": 1.65, "RPBE": 1.89}}}, "log₁₀ of the solubility in this form": {"under O₂": {"100 °C": {"r²SCAN": 8.5, "r²SCAN+rVV10": 9.8, "PBEsol": 5.6, "RPBE": -1.2}, "400 °C": {"r²SCAN": 2.7, "r²SCAN+rVV10": 3.4, "PBEsol": 1.1, "RPBE": -2.7}, "800 °C": {"r²SCAN": 0.0, "r²SCAN+rVV10": 0.5, "PBEsol": -1.0, "RPBE": -3.3}}, "under H₂O and H₂": {"100 °C": {"r²SCAN": -19.8, "r²SCAN+rVV10": -18.5, "PBEsol": -24.7, "RPBE": -27.9}, "400 °C": {"r²SCAN": -11.9, "r²SCAN+rVV10": -11.1, "PBEsol": -14.6, "RPBE": -16.4}, "800 °C": {"r²SCAN": -8.0, "r²SCAN+rVV10": -7.6, "PBEsol": -9.7, "RPBE": -10.9}}}, "r²SCAN's lowest form": {"form": "The guest lies 1.49 Å from the nearest site, which is one of Al.", "guest's nearest atoms' distances, Å": {"Al": [1.81, 1.81], "Ru": [2.16, 2.16, 2.16, 2.16]}, "guest's Bader charge, e": -1.42, "guest's Bader volume, Å³": 8.7, "quanta of the guest's vibrations, meV": [50, 50, 77], "relaxation volume, Å³": 7.8, "strain energy of the fixed cell, eV": 0.03, "atoms around the guest (x y z from it, Å)": "Al 0.00 0.00 -1.81; Al 0.00 0.00 1.81; Ru -1.52 -1.52 0.00; Ru 1.52 1.52 0.00; Ru 1.52 -1.52 0.00; Ru -1.52 1.52 0.00; Al -3.00 0.00 1.53; Al 0.00 -3.00 1.53; Al 3.00 0.00 -1.53; Al 0.00 3.00 -1.53; Al 3.00 0.00 1.53; Al 0.00 3.00 1.53; Al -3.00 0.00 -1.53; Al 0.00 -3.00 -1.53"}}, "at the Al vacancy": {"lone vacancy's formation energy, eV": {"r²SCAN": 3.88, "r²SCAN+rVV10": 3.97, "PBEsol": 3.8, "RPBE": 3.55}, "solution energy, with the making of the vacancy, eV": {"from O₂ gas": {"static": {"r²SCAN": 1.85, "r²SCAN+rVV10": 1.84, "PBEsol": 2.01, "RPBE": 2.23}, "with zero-point energies": {"r²SCAN": 1.89, "r²SCAN+rVV10": 1.88, "PBEsol": 2.05, "RPBE": 2.27}}, "from H₂O, leaving H₂": {"static": {"r²SCAN": 4.34, "r²SCAN+rVV10": 4.33, "PBEsol": 4.64, "RPBE": 4.6}, "with zero-point energies": {"r²SCAN": 4.12, "r²SCAN+rVV10": 4.12, "PBEsol": 4.43, "RPBE": 4.4}}}, "binding energy, eV": {"static": {"r²SCAN+rVV10": 1.04, "PBEsol": 1.02, "RPBE": 1.04}, "with zero-point energies": {"r²SCAN+rVV10": 1.04, "PBEsol": 1.02}}, "log₁₀ of the vacancies per host atom that would trap half of the guests": {"100 °C": {"r²SCAN": -14.5, "r²SCAN+rVV10": -14.4, "PBEsol": -14.1, "RPBE": -14.5}, "400 °C": {"r²SCAN": -8.2, "r²SCAN+rVV10": -8.1, "PBEsol": -8.0, "RPBE": -8.2}, "800 °C": {"r²SCAN": -5.3, "r²SCAN+rVV10": -5.2, "PBEsol": -5.1, "RPBE": -5.3}}, "the lone vacancy, in r²SCAN": "Its lowest form found isn't the plain one. Site with no atom of its own within 0.7 Å: Ru (2.6 Å from the emptied site). An atom of Ru (0.3 Å from the emptied site) stands on a site of Al.", "in r²SCAN": {"form": "The guest lies 1.49 Å from the nearest site, which is one of Al. Site with no atom of its own within 0.7 Å: Ru (2.0 Å from the guest). An atom of Ru (4.1 Å from the guest) stands on a site of Al.", "guest's nearest atoms' distances, Å": {"Al": [1.78, 1.78], "Ru": [2.16, 2.17, 2.17]}, "guest's Bader charge, e": -1.44, "guest's Bader volume, Å³": 10.4, "quanta of the guest's vibrations, meV": [40, 48, 88], "relaxation volume, Å³": 5.9, "strain energy of the fixed cell, eV": 0.02, "atoms around the guest (x y z from it, Å)": "Al 0.03 -0.03 -1.78; Al 0.06 -0.06 1.78; Ru 1.53 -1.53 0.00; Ru -1.45 -1.61 0.00; Ru 1.61 1.45 0.00; Al -2.94 -0.08 1.52; Al 0.08 2.94 1.52; Al -2.94 -0.08 -1.54; Al 0.08 2.94 -1.54; Al 0.06 -3.05 -1.54; Al 3.05 -0.06 -1.54; Al 0.07 -3.06 1.54; Al 3.06 -0.07 1.54"}}, "at the Ru vacancy": {"lone vacancy's formation energy, eV": {"r²SCAN": 1.81, "r²SCAN+rVV10": 1.9, "PBEsol": 1.77, "RPBE": 1.62}, "solution energy, with the making of the vacancy, eV": {"from O₂ gas": {"static": {"r²SCAN": -0.15, "r²SCAN+rVV10": -0.16, "PBEsol": 0.04, "RPBE": 0.36}, "with zero-point energies": {"r²SCAN": -0.11, "r²SCAN+rVV10": -0.12, "PBEsol": 0.08, "RPBE": 0.4}}, "from H₂O, leaving H₂": {"static": {"r²SCAN": 2.33, "r²SCAN+rVV10": 2.33, "PBEsol": 2.68, "RPBE": 2.73}, "with zero-point energies": {"r²SCAN": 2.12, "r²SCAN+rVV10": 2.12, "PBEsol": 2.47, "RPBE": 2.52}}}, "binding energy, eV": {"static": {"r²SCAN": 0.98, "r²SCAN+rVV10": 0.97, "PBEsol": 0.95, "RPBE": 0.98}, "with zero-point energies": {"r²SCAN": 0.97, "r²SCAN+rVV10": 0.97, "PBEsol": 0.95, "RPBE": 0.98}}, "agreement": "r²SCAN, r²SCAN+rVV10, PBEsol and RPBE put the static binding energy from 0.95 to 0.98 eV, a spread of 3% of r²SCAN's value.", "log₁₀ of the vacancies per host atom that would trap half of the guests": {"100 °C": {"r²SCAN": -14.1, "r²SCAN+rVV10": -14.0, "PBEsol": -13.8, "RPBE": -14.2}, "400 °C": {"r²SCAN": -8.2, "r²SCAN+rVV10": -8.2, "PBEsol": -8.0, "RPBE": -8.3}, "800 °C": {"r²SCAN": -5.5, "r²SCAN+rVV10": -5.5, "PBEsol": -5.4, "RPBE": -5.6}}, "in r²SCAN": {"form": "The guest lies 1.49 Å from the nearest site, which is one of Al. Site with no atom of its own within 0.7 Å: Ru (2.1 Å from the guest).", "guest's nearest atoms' distances, Å": {"Al": [1.78, 1.78], "Ru": [2.14, 2.17, 2.17]}, "guest's Bader charge, e": -1.44, "guest's Bader volume, Å³": 10.4, "quanta of the guest's vibrations, meV": [43, 48, 88], "relaxation volume, Å³": 5.6, "strain energy of the fixed cell, eV": 0.01, "atoms around the guest (x y z from it, Å)": "Al 0.01 1.78 -0.01; Al 0.01 -1.78 -0.01; Ru 1.51 0.00 -1.51; Ru 1.58 0.00 1.48; Ru -1.48 0.00 -1.58; Al 0.05 -1.53 2.97; Al -2.97 -1.53 -0.05; Al 0.05 1.53 2.97; Al -2.97 1.53 -0.05; Al 3.03 1.54 -0.04; Al 0.04 1.54 -3.03; Al 3.03 -1.54 -0.04; Al 0.04 -1.54 -3.03"}}}, "run_times": ["a perfect crystal, relaxed in r²SCAN in VASP, 4 runs (1 to 2 atoms): 42 to 171 s each on 32 vCPUs (AMD EPYC, Intel Xeon).", "a perfect crystal, relaxed in PBEsol in VASP, 3 runs (1 to 2 atoms): 27 to 61 s each on 32 vCPUs (AMD EPYC).", "a perfect crystal, relaxed in RPBE in VASP, 3 runs (1 to 2 atoms): 25 to 104 s each on 32 vCPUs (AMD EPYC).", "a perfect crystal, relaxed in r²SCAN+rVV10 in VASP, 3 runs (1 to 2 atoms): 52 to 169 s each on 32 vCPUs (AMD EPYC, Intel Xeon).", "a reference gas, relaxed in r²SCAN in VASP, with its vibrations, 3 runs (2 to 3 atoms): 197 to 478 s each on 16 vCPUs (AMD EPYC).", "a reference gas, relaxed in PBEsol in VASP, with its vibrations, 3 runs (2 to 3 atoms): 195 to 297 s each on 16 vCPUs (AMD EPYC, Intel Xeon).", "a reference gas, relaxed in RPBE in VASP, with its vibrations, 3 runs (2 to 3 atoms): 90 to 297 s each on 16 vCPUs (AMD EPYC, Intel Xeon).", "a reference gas, relaxed in r²SCAN+rVV10 in VASP, with its vibrations, 3 runs (2 to 3 atoms): 550 to 1,077 s each on 16 vCPUs (AMD EPYC).", "single points in r²SCAN and r²SCAN+rVV10 in VASP, with Bader charges by critic2, and r²SCAN's levels on the fine mesh, 7 runs (107 to 109 atoms): 2,232 to 7,032 s each on 32 vCPUs (AMD EPYC, Intel Xeon).", "a PBEsol single point in VASP, on the coarse mesh, 7 runs (107 to 109 atoms): 600 to 1,219 s each on 16 vCPUs (AMD EPYC, Intel Xeon).", "a RPBE single point in VASP, on the coarse mesh, 7 runs (107 to 109 atoms): 882 to 1,099 s each on 16 vCPUs (AMD EPYC, Intel Xeon).", "a search for forms and paths with the learned potential PET-MAD-S 1.6, which only proposes structures (109 atoms): 570 s on 8 vCPUs (AMD EPYC).", "a search for forms and paths with the learned potential PET-OMat-S 1.0, which only proposes structures (109 atoms): 317 s on 8 vCPUs (AMD EPYC).", "the choice of the next runs, with any further paths from the learned potential PET-MAD-S 1.6, 3 runs: 2 to 3 s each on 4 vCPUs (AMD EPYC).", "a r²SCAN single point in VASP, to screen a proposed structure, 23 runs (107 to 109 atoms): 465 to 1,638 s each on 16 vCPUs (AMD EPYC, Intel Xeon).", "a r²SCAN relaxation in VASP, with the guest's force constants, 5 runs (108 to 109 atoms): 1,328 to 3,098 s each on 32 vCPUs (AMD EPYC).", "a r²SCAN search for a saddle in VASP, with the guest's force constants and a descent to its ends (109 atoms): 3,955 s on 32 vCPUs (AMD EPYC).", "PBEsol single points in VASP, with and without spin, 4 runs (108 to 109 atoms): 1,149 to 1,885 s each on 16 vCPUs (AMD EPYC, Intel Xeon).", "a search for single sites' forms with the learned potential PET-MAD-S 1.6, which only proposes structures, 2 runs (107 atoms): 273 to 316 s each on 4 vCPUs (AMD EPYC).", "a search for single sites' forms with the learned potential PET-OMat-S 1.0, which only proposes structures, 2 runs (107 atoms): 238 to 246 s each on 4 vCPUs (AMD EPYC).", "a r²SCAN relaxation in VASP, 2 runs (107 atoms): 880 to 1,251 s each on 32 vCPUs (AMD EPYC).", "a search for the guest's forms at a vacancy with the learned potential PET-MAD-S 1.6, which only proposes structures, 6 runs (108 atoms): 136 to 445 s each on 8 vCPUs (AMD EPYC, Intel Xeon).", "a search for the guest's forms at a vacancy with the learned potential PET-OMat-S 1.0, which only proposes structures, 2 runs (108 atoms): 124 to 198 s each on 8 vCPUs (AMD EPYC)."]}